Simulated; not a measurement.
{"formula": "SiTe2", "space_group": "P2_1/c", "property": "Seebeck coefficient against doping and temperature", "of": {"carriers": "holes"}, "method": {"name": "Boltzmann equation at a constant relaxation time, on HSE06's bands with spin–orbit coupling, as our own script fitted them to its levels and r²SCAN's", "program": "The DFT code and BoltzTraP2 26.3.1", "known_error": "In our tests on 16 doped crystals with gaps under 1 eV in r²SCAN, it missed 66 measured coefficients by 20 μV/K in the median, and nine in ten by under 70. Our checks add no k-points between the lines that a note describes, so a value can occasionally be off by several times what they show, above all where many bands cross near an edge, as in a supercell."}, "notes": ["Each mass is that of one parabolic band with as many holes and the same conductivity or Seebeck coefficient.", "The values without an axis are for grains of all orientations side by side. In so low a symmetry the axes are the conductivity's principal ones, which are found anew at each doping and temperature.", "While one sign of carrier conducts, the coefficient depends on how the relaxation time changes with energy, and not on its length. The second set of values has scattering in proportion to the density of states, which in doped crystals missed measurements by more, nearly always falling short, and sometimes had the wrong sign.", "Doping only moves the Fermi level in the static crystal's bands, which is crude at 10²¹ per cm³. Phonon drag and polarons are left out, and whether the crystal can be so doped or so heated isn't calculated.", "The remaining notes are on the crystal's structure and ground state.", "Without spin–orbit coupling, a narrow gap in r²SCAN+rVV10 of a compound of Sb, Te, Hg or Tl can be too wide as well as too narrow.", "With spin–orbit coupling a gap in r²SCAN+rVV10 is usually too narrow, so it needn't be nearer the real one than the gap without."], "caution": "Some of these results are doubtful; see the notes after them.", "values": {"net_doping_per_cm3": [1e+18, 1e+19, 1e+20, 1e+21], "seebeck_coefficient_microvolt_per_K": {"300 K": [395, 210, 88, 59], "600 K": [531, 338, 180, 97], "900 K": [622, 434, 255, 122]}, "seebeck_coefficient_with_scattering_by_density_of_states_microvolt_per_K": {"300 K": [328, 142, 25, -11], "600 K": [430, 236, 72, -4], "900 K": [501, 309, 128, 13]}, "seebeck_coefficient_by_axis_microvolt_per_K": {"best conducting": {"300 K": [386, 200, 72, 67], "600 K": [503, 310, 150, 113], "900 K": [587, 398, 282, 140]}, "second": {"300 K": [405, 220, 100, 60], "600 K": [554, 361, 203, 93], "900 K": [653, 462, 227, 116]}, "third": {"300 K": [403, 219, 98, 42], "600 K": [548, 355, 193, 75], "900 K": [631, 443, 254, 100]}}, "conductivity_over_relaxation_time_1e18_per_ohm_m_s": {"300 K": [0.055, 0.52, 4.0, 25], "600 K": [0.042, 0.41, 3.5, 23], "900 K": [0.032, 0.31, 2.9, 20]}, "conductivity_over_relaxation_time_by_axis_1e18_per_ohm_m_s": {"best conducting": {"300 K": [0.081, 0.75, 4.9, 30], "600 K": [0.053, 0.51, 4.0, 28], "900 K": [0.035, 0.34, 3.1, 26]}, "second": {"300 K": [0.044, 0.42, 3.7, 28], "600 K": [0.037, 0.37, 3.4, 24], "900 K": [0.032, 0.32, 2.9, 20]}, "third": {"300 K": [0.041, 0.4, 3.4, 18], "600 K": [0.035, 0.34, 3.1, 17], "900 K": [0.028, 0.28, 2.6, 15]}}, "undoped_seebeck_coefficient_microvolt_per_K": {"600 K": -154, "900 K": -168}, "undoped_seebeck_coefficient_with_scattering_by_density_of_states_microvolt_per_K": {"600 K": 106, "900 K": -89}, "undoped_seebeck_coefficient_by_axis_microvolt_per_K": {"best conducting": {"600 K": -298, "900 K": -321}, "second": {"600 K": -59, "900 K": -42}, "third": {"600 K": -36, "900 K": -65}}, "undoped_conductivity_over_relaxation_time_1e18_per_ohm_m_s": {"600 K": 4.9e-05, "900 K": 0.0041}, "undoped_conductivity_over_relaxation_time_by_axis_1e18_per_ohm_m_s": {"best conducting": {"600 K": 6.2e-05, "900 K": 0.0052}, "second": {"600 K": 4.5e-05, "900 K": 0.0035}, "third": {"600 K": 3.9e-05, "900 K": 0.0034}}, "undoped_carriers_of_each_sign_per_cm3": {"600 K": 510000000000000.0, "900 K": 5.1e+16}, "fermi_level_below_the_valence_band_top_eV": {"300 K": [-0.05, 0.01, 0.13, 0.33], "600 K": [-0.18, -0.06, 0.09, 0.3], "900 K": [-0.35, -0.17, 0.03, 0.27]}, "conductivity_mass_in_electron_masses": {"300 K": [0.51, 0.54, 0.7, 1.1], "600 K": [0.68, 0.69, 0.81, 1.2], "900 K": [0.89, 0.9, 0.98, 1.4]}, "seebeck_mass_in_electron_masses": {"300 K": [0.47, 0.49, 0.67, 2.0], "600 K": [0.67, 0.69, 0.87, 1.7], "900 K": [0.96, 0.97, 1.1, 1.5]}, "highest_power_factor_over_relaxation_time_1e10_W_per_m_K2_s": {"300 K": 8.7, "600 K": 22, "900 K": 31}, "doping_at_that_power_factor_per_cm3": {"300 K": 1e+21, "600 K": 1e+21, "900 K": 8e+20}, "seebeck_coefficient_at_that_power_factor_microvolt_per_K": {"300 K": 59, "600 K": 98, "900 K": 135}, "with_a_coefficient_of_at_least_100_microvolt_per_K": {"highest_power_factor_over_relaxation_time_1e10_W_per_m_K2_s": {"300 K": 3.0, "600 K": 22}, "doping_at_that_power_factor_per_cm3": {"300 K": 7e+19, "600 K": 9e+20}, "seebeck_coefficient_at_that_power_factor_microvolt_per_K": {"300 K": 100, "600 K": 101}}, "gap_of_these_bands_eV": 1.17}, "structure": {"cell": {"a": 6.697, "b": 9.222, "c": 6.615, "beta": 98.33}, "sites": [["Si", "4e", 0.1218, 0.1346, 0.1179], ["Te", "4e", 0.2521, 0.6063, 0.5048], ["Te", "4e", 0.2538, 0.132, 0.4941]], "relaxed_in": "r²SCAN+rVV10", "starting_structure": "a guess, made by putting other elements into another crystal's structure, and relaxing or resizing it with learned potentials"}, "ground_state": {"method": "r²SCAN+rVV10", "program": "dft", "energy_above_hull_meV_per_atom": 7, "magnetic_order": "none"}, "notes_on_the_results": {"notes": ["The bands are r²SCAN's, corrected by a fit to HSE06's own levels at 36 k-points. Near the edges the fit misses a point that is left out of it by about 2 meV, on average.", "The bands have a gap of 1.17 eV, against a gap of 0.81 eV in r²SCAN with spin–orbit coupling.", "Within 0.3 eV of their top, the valence bands have maxima at Γ (one valley).", "The sums count the calculated bands' states within 1.2 eV of the band edges, with BoltzTraP2's limit on the Fermi function's argument (fd._FD_XMAX) set to 60. For the second set, our script finds the mean squared velocity at each energy in bins of 0.005 meV, on up to eight randomly shifted k-meshes.", "BoltzTraP2 interpolated the bands from 1,402 k-points that symmetry leaves distinct, and misses further points near the edges by about 1 meV. The crystal's lattice planes lie up to 9.2 Å apart, so each k-point near a band edge was put on a line of 16 across the zone, at right angles to those planes. As a check, the sums were repeated with lines of half as many, and with a Fourier series that is smoother from one line to the next, each time with other random shifts. That changes the given tables of Seebeck coefficients and conductivities by 5% or less, with a coefficient's size taken as at least 86 μV/K and at most 500.", "The undoped values hang on the gap, and the coefficient above all on the assumption that electrons and holes have the same relaxation time. At 600 K the two sets disagree even in its sign, so the bands alone don't settle it. At 600 and 900 K they hold only for a perfect crystal, since a real one's defects can outnumber so few carriers. At 300 K so few carriers cross the gap that they aren't given.", "The highest power factor is sought among the dopings of 10¹⁷ to 10²¹ per cm³ that give the coefficient the carriers' own sign, and leave the Fermi level within 0.5 eV of the gap. At 300 K it is still rising at one of those limits. At 300 and 600 K its coefficient is under 100 μV/K in size, so the carriers' own conduction of heat would leave a poor thermoelectric.", "The remaining notes are on the crystal's structure and ground state.", "The crystal lies 7 meV per atom above another structure of this formula, one built by analogy with a form of SiS₂, in space group P2_1/c too, whose strongest bonds, judged by their lengths, form a three-dimensional network."]}, "run_times": {"this_property": ["r²SCAN single point, 2 runs (12 atoms): 13 s (24 k-points) and 27 s (96 k-points) on 4 vCPUs (AMD EPYC).", "r²SCAN single point with band energies, 2 runs (12 atoms, 24 k-points): 7 s (bands at 41 k-points) and 12 s (bands at 47 k-points) on 16 vCPUs (AMD EPYC).", "r²SCAN single point with band energies (12 atoms, 24 k-points, bands at 34 k-points): 22 s on 4 vCPUs (AMD EPYC).", "r²SCAN+SOC single point with band energies, 9 runs (12 atoms, 24 k-points): from 12 s (bands at 6 k-points) to 42 s (bands at 75 k-points) on 16 vCPUs (AMD EPYC), summing to 3.7 min.", "Gaussian-process model of a hybrid's correction to the bands, 3 runs: 1 to 2 s each on 4 vCPUs (Intel Xeon), summing to 5 s.", "HSE06+SOC single point with band energies, 2 runs (12 atoms, 8 k-points, light settings): 2.4 min (bands at 18 k-points) and 2.6 min (bands at 12 k-points) on 16 vCPUs.", "r²SCAN+SOC single point with band energies, 11 runs (12 atoms, 24 k-points): from 1.7 min (bands at 101 k-points) to 4.4 min (bands at 100 k-points) on 16 vCPUs (Intel Xeon), summing to 34 min.", "BoltzTraP2, band interpolation and Boltzmann transport, 3 runs (12 atoms, 10 bands): from 46 s (751 irreducible k-points) to 59 s (1,402 irreducible k-points) on 4 vCPUs (AMD EPYC), summing to 2.5 min.", "BoltzTraP2, band interpolation and search for valleys (12 atoms, 10 bands, 299 irreducible k-points): 12 s on 4 vCPUs (AMD EPYC).", "Together these used 12 vCPU-hours."]}}